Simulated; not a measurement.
{"formula": "Gd2LuSbO7", "space_group": "Imma", "property": "Bader charges", "method": {"name": "r²SCAN, with Bader's analysis of the density", "program": "our DFT code", "known_error": "In our tests on over 100 crystals, our DFT code's and VASP's mean charges of an element differed by 0.01 e in the median, and by about 0.3 e at most, in perchlorates, where our DFT code's match a calculation with all the electrons."}, "notes": ["Sites are numbered by element in the order of the structure's list, and are given only where an element's atoms differ by 0.05 e or more.", "A Bader charge is not an oxidation state: in a salt it's usually smaller, and in an alloy it also counts how the atoms share the space.", "Our own script averages the atoms' charges, and gives any maximum of the density on a bond between two like atoms of a non-metal or metalloid to those atoms.", "The values leave out spin–orbit coupling.", "The remaining notes are on the crystal's structure and ground state.", "The gap in r²SCAN is typically 20 to 30% too narrow, by our tests.", "With spin–orbit coupling a gap in r²SCAN is usually too narrow, so it needn't be nearer the real one than the gap without.", "r²SCAN can choose the wrong magnetic order, or give one to a crystal that really has none."], "values": {"mean_charges_e": {"Gd": 2.2, "Lu": 2.21, "Sb": 3.08, "O": -1.39}, "charges_of_unlike_sites_e": {"O1": -1.4, "O2": -1.36, "O3": -1.43, "O4": -1.38}, "mean_basin_volumes_Å3": {"Gd": 14.7, "Lu": 11.8, "Sb": 8.9, "O": 13.9}}, "structure": {"cell": {"a": 7.42, "b": 7.534, "c": 10.561}, "sites": [["Gd", "4a", 0, 0, 0], ["Gd", "4c", 0.25, 0.25, 0.25], ["Lu", "4d", 0.25, 0.25, 0.75], ["Sb", "4b", 0, 0, 0.5], ["O", "4e", 0, 0.25, 0.1309], ["O", "4e", 0, 0.25, 0.4388], ["O", "4e", 0, 0.25, 0.8592], ["O", "16j", 0.1964, 0.0225, 0.6247]], "relaxed_in": "r²SCAN", "starting_structure": "a guess, made by putting other elements into another crystal's structure, and relaxing or resizing it with learned potentials"}, "ground_state": {"method": "r²SCAN", "program": "our DFT code", "energy_above_hull_meV_per_atom": 8, "magnetic_order": "antiferromagnetic"}, "run_times": {"this_property": ["Our DFT code, r²SCAN single point with Bader charges (22 atoms, 5×5×5 k-mesh, spin-polarised): 2.2 min on 16 vCPUs (Intel Xeon)."]}}